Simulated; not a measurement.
{"title": "Ordered monolayers of R–OH (R = phenyl) on bare tetragonal SrTiO₃(001), SrO-ended", "method": "Plane-wave PAW DFT in VASP 6.6.1, at 0 K with no vibrations. rev-vdW-DF2 relaxed the structures, and r²SCAN+rVV10, optB88-vdW and BEEF-vdW are single points on those. The three vdW-DFs use VASP's recommended PAW datasets at 500 eV, and r²SCAN+rVV10 harder ones at 600 eV. The single points have real-space projectors, a dipole correction and on a metal a finer mesh of k-points than the relaxations. Smearing is Gaussian, of 0.15 eV on a metal and otherwise 0.03, and energies are extrapolated to none. At each density, rigid molecules with extended chains were packed from random starts, the learned potential PET-MAD-S with D3 relaxed and varied the best of those, and DFT relaxed the lowest few. The free molecule is the lowest of up to four conformers, with its chain extended. A second search on the potential began from the lowest arrangements of the heads and their protons that it had found with ethyl tails.", "known_errors": "This kind of calculation missed our marks against measured monolayers, each of which was compared at its measured density, or else at the one with the lowest energy per molecule. For 33 layers the change of work function was off by 0.5 to 0.6 eV (69 to 87%, by the functional), mostly too negative, which is about as poor as guessing one value. Only 8 of those were measured from a clean face, and there rev-vdW-DF2 was off by 0.4 eV (56%). The tilts of 22 were off by 23° (109%), mostly too large. The thicknesses of 13 were off by 18%, and the densities of 18 by 19%, both mostly too small. The energies are unchecked. A second, harder search of 55 random layers found a packing over 0.1 eV lower for 3 of them, by up to 0.3 eV (16%). It moved their changes of work function, which depend strongly on the packing, by about 0.14 eV (12%) on average, and by up to 1.6 eV. Finer k-points moved 16 layers' energies by at most 0.02 eV (0.3% on average). The layer is a perfect crystal with at most three molecules in its cell, on a flat face. So small a cell can space the heads unevenly, which overstates a layer's crowding. A real layer has disordered chains, domains and pinholes, and may rebuild the face, as thiolates do on Cu, Ag and Au by binding adatoms. The search started from the stated form of the head, with acidic protons free to move, so another form may be lower. No barrier to forming the layer, or to its falling apart, was calculated. The energies leave out the entropy that a gas loses on binding, and any solvent, so they don't by themselves say which density forms. ", "face": {"name": "bare tetragonal SrTiO₃(001), SrO-ended", "made": "The slab was cut from the bulk crystal, with 5 planes, of which the lowest 2 are held. Its back is bare and relaxed. It keeps the lattice constants of r²SCAN+rVV10, and was relaxed again in each layer's own cell.", "caveat": "This slab is the plain cut of the crystal's low-temperature form, and leaves out any reconstruction of the real face.", "known_error": "This slab is thin: with four more planes, one layer's change of work function grew by 0.29 eV (12%), and the energy moved by at most 0.05 eV (4%). "}, "molecule": {"formula": "C₆H₆O", "smiles": "Oc1ccccc1", "R": "phenyl"}, "equation": "R–OH → RO* + H*", "notation": "* marks what is on the face, and a negative energy is downhill from the clean face and the gas. The H* is on one of the face's anions. A tilt is from the face's normal, and the thickness runs from the clean face's highest atom to each molecule's highest, both other than H, and is averaged over the cell's molecules. The change of work function is that of the vacuum level over the face, against that under the slab. It leaves out band bending.", "layers": [{"molecules_per_nm²": 4.95, "area_per_molecule_Å²": 20.2, "molecules_in_the_cell": 3, "k_points": "3×2", "energy_of_the_equation_per_molecule_eV": {"rev-vdW-DF2": -1.64, "r²SCAN+rVV10": -1.79, "optB88-vdW": -1.86, "BEEF-vdW": -1.32}, "energy_per_area_in_rev-vdW-DF2_eV_per_nm²": -8.1, "change_of_work_function_eV": {"rev-vdW-DF2": 2.76, "r²SCAN+rVV10": 3.0, "optB88-vdW": 2.79, "BEEF-vdW": 2.92}, "tilt_of_each_tail_degrees": [10, 16, 22], "thickness_Å": 5.7, "each_molecule's_bonds_to_the_face_Å": ["O–Sr 2.47, O–Sr 2.73", "O–Sr 2.51, O–Sr 2.56", "O–Sr 2.42, O–Sr 2.55, C–Sr 3.19"], "packings_relaxed_with_the_potential": 369, "DFT's_other_packings_above_it_eV_per_molecule": [0.0, 0.01]}, {"molecules_per_nm²": 3.3, "area_per_molecule_Å²": 30.3, "molecules_in_the_cell": 1, "k_points": "3×3", "energy_of_the_equation_per_molecule_eV": {"rev-vdW-DF2": -1.84, "r²SCAN+rVV10": -2.02, "optB88-vdW": -2.05, "BEEF-vdW": -1.61}, "energy_per_area_in_rev-vdW-DF2_eV_per_nm²": -6.1, "change_of_work_function_eV": {"rev-vdW-DF2": 2.12, "r²SCAN+rVV10": 2.3, "optB88-vdW": 2.14, "BEEF-vdW": 2.24}, "tilt_of_each_tail_degrees": [47], "thickness_Å": 4.5, "each_molecule's_bonds_to_the_face_Å": ["O–Sr 2.47, O–Sr 2.76, C–Sr 2.92"], "packings_relaxed_with_the_potential": 154, "DFT's_other_packings_above_it_eV_per_molecule": [0.0, 0.02]}, {"molecules_per_nm²": 2.2, "area_per_molecule_Å²": 45.4, "molecules_in_the_cell": 2, "k_points": "2×2", "energy_of_the_equation_per_molecule_eV": {"rev-vdW-DF2": -2.01, "r²SCAN+rVV10": -2.21, "optB88-vdW": -2.22, "BEEF-vdW": -1.86}, "energy_per_area_in_rev-vdW-DF2_eV_per_nm²": -4.4, "change_of_work_function_eV": {"rev-vdW-DF2": 1.69, "r²SCAN+rVV10": 1.83, "optB88-vdW": 1.7, "BEEF-vdW": 1.76}, "tilt_of_each_tail_degrees": [77, 49], "thickness_Å": 3.8, "each_molecule's_bonds_to_the_face_Å": ["O–Sr 2.63, O–Sr 2.64, C–Sr 3.08, C–Sr 3.22, C–Sr 3.28", "O–Sr 2.58, O–Sr 2.79, C–Sr 2.99, C–Sr 3.09"], "packings_relaxed_with_the_potential": 313, "DFT's_other_packings_above_it_eV_per_molecule": [0.0, 0.02, 0.03]}], "between_the_densities": {"molecules_per_nm²_with_the_lowest_energy_per_molecule": {"rev-vdW-DF2": 2.2, "r²SCAN+rVV10": 2.2, "optB88-vdW": 2.2, "BEEF-vdW": 2.2}, "one_density_is_within_0.05_eV_of_the_lowest_in_every_method": true, "energy_of_each_added_molecule_eV": {"from 2.20 to 3.30 per nm²": {"rev-vdW-DF2": -1.5, "r²SCAN+rVV10": -1.6, "optB88-vdW": -1.7, "BEEF-vdW": -1.1}, "from 3.30 to 4.95 per nm²": {"rev-vdW-DF2": -1.2, "r²SCAN+rVV10": -1.3, "optB88-vdW": -1.5, "BEEF-vdW": -0.7}}, "note": "An added molecule's energy is a small difference between two layers, which magnifies their errors several times."}, "structure_of_one_layer": {"molecules_per_nm²": 4.95, "cell_Å": [[5.502, 0.0, 0.0], [0.0, 11.005, 0.0], [0.0, 0.0, 36.0]], "atoms_Å": ["Sr 2.75 0.00 1.19 held", "Sr 5.50 2.75 1.19 held", "O 5.50 0.00 1.00 held", "O 2.75 2.75 1.00 held", "Ti 2.75 2.75 2.92 held", "Ti 5.50 0.00 2.92 held", "O 1.31 1.44 2.95 held", "O 4.19 4.06 2.96 held", "O 4.06 1.31 2.96 held", "O 1.44 4.19 2.95 held", "Sr 5.46 2.79 4.98", "Sr 2.74 0.00 4.94", "O 2.83 2.74 4.99", "O -0.03 0.05 4.95", "Ti 5.49 0.04 6.88", "Ti 2.65 2.79 6.92", "O 3.93 4.24 7.09", "O 1.56 1.19 6.83", "O 1.20 3.97 6.85", "O 4.31 1.51 7.17", "Sr 2.75 0.04 8.82", "Sr 5.30 2.98 9.11", "O 5.78 -0.29 8.89", "O 2.30 2.61 8.97", "Sr 2.75 5.50 1.19 held", "Sr 5.50 8.26 1.19 held", "O 5.50 5.50 1.00 held", "O 2.75 8.25 1.00 held", "Ti 2.75 8.26 2.92 held", "Ti 5.50 5.50 2.92 held", "O 1.31 6.94 2.95 held", "O 4.19 9.57 2.96 held", "O 4.06 6.82 2.96 held", "O 1.44 9.69 2.95 held", "Sr 5.49 8.21 4.97", "Sr 2.74 5.50 5.01", "O 2.77 8.24 4.93", "O -0.02 5.49 4.93", "Ti 5.46 5.52 7.02", "Ti 2.74 8.29 6.84", "O 4.01 9.78 6.85", "O 1.54 6.78 6.96", "O 1.26 9.47 6.85", "O 4.26 7.02 6.89", "Sr 2.66 5.66 9.05", "Sr 5.51 8.22 8.84", "O 5.59 5.54 8.84", "O 3.01 8.43 8.93", "O 7.00 7.52 10.68", "C 7.25 7.53 12.01", "C 8.46 7.00 12.51", "C 8.69 6.92 13.88", "C 7.74 7.39 14.79", "C 6.57 7.97 14.30", "C 6.32 8.06 12.93", "H 9.21 6.62 11.81", "H 9.63 6.47 14.23", "H 7.92 7.32 15.86", "H 5.82 8.36 14.99", "H 5.40 8.51 12.56", "O 4.36 12.04 10.48", "C 4.56 11.64 11.76", "C 5.74 11.98 12.44", "C 5.91 11.65 13.78", "C 4.92 10.95 14.46", "C 3.77 10.54 13.78", "C 3.59 10.88 12.44", "H 6.50 12.56 11.91", "H 6.83 11.96 14.29", "H 5.05 10.70 15.52", "H 3.00 9.96 14.29", "H 2.66 10.59 11.93", "O 3.57 4.08 10.63", "C 4.09 3.98 11.88", "C 3.39 3.34 12.92", "C 3.91 3.30 14.21", "C 5.15 3.89 14.49", "C 5.86 4.52 13.47", "C 5.34 4.56 12.17", "H 2.42 2.89 12.70", "H 3.35 2.79 15.00", "H 5.56 3.86 15.51", "H 6.81 5.00 13.68", "H 5.86 5.13 11.39", "H 2.74 2.99 9.80", "H 5.29 0.24 9.62", "H 2.48 8.16 9.78"]}, "run_times": ["rev-vdW-DF2 relaxation of a molecule in VASP, with the learned potential PET-MAD-S choosing the steps (13 atoms): 161 s on 32 vCPUs (AMD EPYC).", "single points of a molecule in VASP, in rev-vdW-DF2, optB88-vdW, BEEF-vdW (13 atoms): 359 s on 32 vCPUs (AMD EPYC).", "single points of a molecule in VASP, in r²SCAN+rVV10 (13 atoms): 249 s on 32 vCPUs (AMD EPYC).", "search over packings with the learned potential PET-MAD-S and D3, 12 runs (75 to 98 atoms): 475 to 1,046 s each on 32 vCPUs (AMD EPYC, Intel Xeon).", "rev-vdW-DF2 relaxation in VASP, with the learned potential PET-MAD-S choosing the steps, 9 runs (72 to 98 atoms): 834 to 2,239 s each on 32 vCPUs (AMD EPYC, Intel Xeon).", "rev-vdW-DF2 relaxation in VASP, with the learned potential PET-MAD-S choosing the steps, 7 runs (24 to 48 atoms): 347 to 1,217 s each on 16 vCPUs (AMD EPYC, Intel Xeon).", "single points in VASP, in rev-vdW-DF2, optB88-vdW, BEEF-vdW, 3 runs (72 to 98 atoms): 571 to 1,894 s each on 32 vCPUs (AMD EPYC, Intel Xeon).", "single points in VASP, in r²SCAN+rVV10, 6 runs (24 to 98 atoms): 366 to 1,761 s each on 32 vCPUs (AMD EPYC, Intel Xeon).", "single points in VASP, in rev-vdW-DF2, with spin, 2 runs (87 to 98 atoms): 580 to 864 s each on 32 vCPUs (AMD EPYC).", "single points in VASP, in rev-vdW-DF2, optB88-vdW, BEEF-vdW, 3 runs (24 to 48 atoms): 572 to 1,361 s each on 16 vCPUs (AMD EPYC).", "search over packings with the learned potential PET-MAD-S and D3, 6 runs (33 to 37 atoms): 133 to 210 s each on 16 vCPUs (AMD EPYC, Intel Xeon).", "single points in VASP, in rev-vdW-DF2, with spin (37 atoms): 401 s on 16 vCPUs (AMD EPYC)."]}